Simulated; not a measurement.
{"material": "P6₃/mmc NiAs(10-10) on R-3m Cs₂O(0001)", "family": "metals on semiconductors and insulators", "design": {"substrate": "Cs2O", "film": "NiAs", "fit": 1}, "method": "One abrupt interface between two stoichiometric slabs in vacuum, at 0 K, with the film strained to the substrate. Indices are on the axes of each space group's standard setting. Each crystal was relaxed beforehand in r²SCAN+rVV10 in VASP. The learned potential PET-MAD ranked its faces and endings, and with D3 chose the arrangement, and but for magnetic metals and some other magnets set the film's thinning and inner displacements and each slab's far face, which DFT holds as they are. r²SCAN+rVV10 in our DFT code (PAW, 480 eV, dipole correction) relaxed up to 6 Å on each side of the interface, and the same atoms of each slab alone, for up to three pairs of endings. The values are those of the pair with the highest work of separation less the cost of its two cuts, which is the potential's less what the bare slabs gain in DFT. Band edges are those of the unstrained bulk crystals in HSE06, plus any spin–orbit shift from r²SCAN in VASP, lined up by the atoms' potentials in each slab's middle, and followed to the interface along any field there.", "check_against_measurements": {"summary": "The barriers were compared with published measurements on 249 pairs, whatever face was measured and with a pair's two barriers related by its measured gap, and were 0.45 eV off for electrons and 0.53 for holes (root mean square), with the largest misses on wide gaps. Their differences between two substrates under one metal beat predicting none, though for electrons only narrowly without the gaps of over 5 eV, but those between two metals on one substrate didn't: they were 0.44 eV off against 0.38, though 70% of those measured at 0.2 eV or more had the right sign. The works were compared with those of 62 pairs, mostly from liquid drops on ceramics or glass and then raised by 28% (the median by which the solid metals' calculated surface energies exceed their liquids' measured surface tensions), and were 0.76 J/m² too high on average, most of all on nitrides, SiC and diamond, and their differences were worse than predicting none (1.04 against 0.54 J/m²). The dipole is unchecked. Where two metals' barriers were calculated to differ by 0.65 eV or more, the measured difference was typically a third of that, so a ranking of metals is the calculation's, and may not hold in real contacts. The 25 electron barriers that were calculated at 0.6 eV or less, with 1.5 eV or more for holes, were 0.5 eV too low on average. About a fifth of the library was added after this comparison: most of its magnets, ordered alloys and semimetals, every crystal of over 24 atoms, and those with Pr, Nd or a noble gas. Eleven electron barriers with those metals, seven of them Cr's, were then 0.77 eV off, or 0.43 without Cr on BN, which was 2.2 eV too low. Three more were stopped unfinished.", "properties": {"electron barrier": {"bar": "missed, with an error in a change of substrate of 0.63 eV, against a bar of 0.40 and 1.31 for predicting no change", "least_change_taken_as_resolved": "0.65 eV"}, "hole barrier": {"bar": "missed, with an error in a change of substrate of 0.80 eV, against a bar of 0.40 and 1.71 for predicting no change", "least_change_taken_as_resolved": "0.8 eV"}}, "failed": {"a barrier's change between two metals on one substrate": "an error of 0.44 eV, against a bar of 0.40 and 0.38 for predicting no change", "work of separation": "an error in a change of 1.04 J/m², against a bar of 0.45 and 0.54 for predicting no change"}}, "known_limit": "Against measurements of liquid metals on crystals with a gap, this method's works of separation did worse than predicting no change. They are those of ideal, clean faces, and can be many times the measured ones, above all on diamond, SiC and nitrides. Our DFT code often warns that a k-mesh, which is shifted off Γ, lacks the crystal's symmetry. For 107 bulk crystals with that warning, the HSE06 gaps were within 0.1 eV of VASP's. Its effect on the slabs is untested.", "warnings": ["Nothing tests how far the two crystals would react in time, or whether this interface could be grown. Other faces, endings or oxygen contents can give very different values."], "caution": "Some of these results are doubtful; see the notes after them.", "substrate": {"formula": "Cs2O", "space_group": "R-3m", "lattice_lengths_A": [4.155, 4.155, 19.272], "face": "(0001)", "cells_in_the_ending": 1, "outer_planes_before_relaxing": "Cs, O at 1.5 Å", "on_the_relaxed_bare_face": "each element's outermost atom lies at a depth of 0.0 Å for Cs and 1.5 Å for O", "hse06_gap_eV": 2.27, "r2scan_rvv10_gap_without_spin_orbit_coupling_eV": 1.58, "spin_orbit_coupling_included": true, "bare_ionisation_energy_eV": 2.23, "bare_electron_affinity_eV": -0.04}, "film": {"formula": "NiAs", "space_group": "P6_3/mmc", "lattice_lengths_A": [3.593, 3.593, 4.999], "face": "(10-10)", "cells_in_the_ending": 1, "outer_planes_before_relaxing": "As, Ni₂ at 1.0 Å, As at 2.1 Å", "on_the_relaxed_bare_face": "each element's outermost atom lies at a depth of 0.0 Å for As and 1.1 Å for Ni", "note": "The lattice lengths are the unstrained crystal's, and the bare levels the strained film's.", "bare_work_function_eV": 5.11}, "fit": "4 cells of NiAs(10-10) on 5 of Cs₂O(0001), with [1-210] along [10-10], in 74.7 Å² and 109 atoms; the film is strained by +3.9% and +0.1% in the plane and −1.9% along its normal", "values": {"electron_barrier_eV": 1.68, "hole_barrier_eV": 0.59, "work_of_separation_J_per_m2": 0.62, "shortest_distance_across_A": 3.58, "interface_dipole_eV": 3.47}, "standard_errors": {"electron_barrier_eV": 0.2, "hole_barrier_eV": 0.2, "interface_dipole_eV": 0.2}, "definitions": {"electron_barrier_eV": "The substrate's conduction edge less the Fermi level.", "hole_barrier_eV": "The Fermi level less the substrate's valence edge.", "work_of_separation_J_per_m2": "The energy to part the interface into two relaxed slabs, with the film still strained.", "shortest_distance_across_A": "The shortest distance between an atom of the substrate and one of the film.", "interface_dipole_eV": "How far joining raises the film's levels against the substrate's, from where a common vacuum level puts them.", "standard_errors": "Rough allowances for tied endings, a field in a slab, charge in r²SCAN's bands or a semimetal's gap on the k-mesh. They aren't statistical, and leave out the method's own error."}, "search": ["the learned potential PET-MAD, with D3's dispersion, relaxed 32 placings, and has a work of separation of 0.71 J/m² for this one", "Cs₂O ends, before relaxing and in one cell of its face, in Cs, O at 1.5 Å", "NiAs ends, before relaxing and in one cell of its face, in As, Ni₂ at 1.0 Å, As at 2.1 Å"], "other_endings": [], "bonding": "shortest distance across 3.58 Å (As–Cs, the film's atom first); contacts within 1.17 times their covalent radii and 0.7 Å of both atoms' shortest: As–Cs 14.7 per nm² at 3.58–4.25 Å, Ni–Cs 8.0 per nm² at 3.99–4.19 Å", "structure": {"cell_A": [[0.0, 7.196, 0.0], [-10.387, -3.598, 0.0], [0.0, 0.0, 43.2]], "symbols": "Cs O Cs Cs O Cs Cs O Cs Cs O Cs Cs O Cs Cs O Cs Cs O Cs Cs O Cs Cs O Cs Cs O Cs Cs O Cs Cs O Cs Cs O Cs Cs O Cs Cs O Cs As Ni Ni As As Ni Ni As As Ni Ni As As Ni Ni As As Ni Ni As As Ni Ni As As Ni Ni As As Ni Ni As As Ni Ni As As Ni Ni As As Ni Ni As As Ni Ni As As Ni Ni As As Ni Ni As As Ni Ni As As Ni Ni As", "substrate_atoms": 45, "positions_from_the_learned_potential_A": [[-6.23, 3.6, 6.89], [-8.31, 2.41, 8.44], [-6.22, 1.2, 9.9], [-8.31, 2.4, 13.22], [-6.23, 1.2, 14.74], [-8.31, 0.0, 16.25], [-6.22, 1.27, 19.36], [-8.31, 0.06, 20.76], [-8.3, 2.49, 22.47], [-2.07, 3.6, 6.89], [-4.16, 2.41, 8.44], [-2.07, 1.2, 9.9], [-4.15, 2.4, 13.22], [-2.08, 1.2, 14.74], [-4.15, 0.0, 16.25], [-2.02, 1.27, 19.41], [-4.14, 0.05, 20.61], [-4.13, 2.47, 22.56], [-4.15, 0.0, 6.89], [-6.23, -1.18, 8.44], [-4.15, 4.8, 9.9], [-6.23, -1.2, 13.22], [-4.15, 4.8, 14.74], [-6.23, 3.6, 16.25], [-4.13, 4.73, 19.4], [-6.23, 3.65, 20.78], [-6.18, -1.07, 22.33], [-8.3, 0.0, 6.89], [-0.0, 2.41, 8.44], [-8.3, -2.4, 9.9], [-0.0, 2.4, 13.22], [-8.31, -2.4, 14.74], [-10.39, -3.6, 16.25], [-8.28, -2.35, 19.4], [-10.32, -3.53, 20.75], [-10.31, -1.11, 22.49], [-10.38, -3.6, 6.89], [-2.08, 6.01, 8.44], [-10.38, 1.2, 9.9], [-2.08, 6.0, 13.22], [-0.0, 4.8, 14.74], [-2.08, 3.6, 16.25], [-10.35, 1.22, 19.41], [-2.06, 3.62, 20.85], [-2.08, 6.09, 22.32], [-4.06, 2.59, 36.31], [-5.3, 0.79, 35.27], [-2.82, 0.8, 35.27], [-1.46, 6.19, 34.54], [-4.06, 0.79, 33.31], [-5.37, -1.01, 32.39], [-2.75, 6.19, 32.39], [-1.46, 0.79, 31.4], [-4.06, 2.59, 30.35], [-5.35, 0.78, 29.37], [-2.77, 0.79, 29.37], [-1.45, 6.2, 28.44], [-4.06, 0.79, 27.22], [-5.41, 2.62, 26.49], [-2.73, 2.61, 26.48], [-1.55, 0.8, 25.41], [-9.25, -1.0, 36.31], [-0.11, 0.79, 35.27], [-8.01, 4.4, 35.27], [-6.66, 2.59, 34.54], [-9.25, -2.8, 33.31], [-0.17, 6.19, 32.39], [-7.94, 2.6, 32.39], [-6.65, 4.39, 31.4], [-9.25, -1.0, 30.35], [-0.15, 0.8, 29.34], [-7.95, 4.4, 29.37], [-6.64, 2.58, 28.45], [-9.15, -2.8, 27.22], [-0.22, 2.52, 26.5], [-7.91, -0.94, 26.47], [-6.73, 4.38, 25.45], [-4.06, -1.0, 36.31], [-5.3, 4.39, 35.27], [-2.82, 4.4, 35.27], [-1.46, 2.59, 34.54], [-4.06, 4.39, 33.31], [-5.37, 2.59, 32.39], [-2.75, 2.6, 32.39], [-1.46, 4.39, 31.4], [-4.06, -1.0, 30.35], [-5.35, 4.39, 29.36], [-2.77, 4.41, 29.34], [-1.48, 2.58, 28.44], [-4.07, 4.39, 27.23], [-5.41, -1.02, 26.49], [-2.71, 6.16, 26.5], [-1.4, 4.38, 25.44], [-9.25, 2.59, 36.31], [-0.11, 4.39, 35.27], [-8.01, 0.8, 35.27], [-6.66, -1.01, 34.54], [-9.25, 0.79, 33.31], [-0.17, 2.59, 32.39], [-7.94, -1.0, 32.39], [-6.65, 0.79, 31.4], [-9.25, 2.59, 30.35], [-0.17, 4.38, 29.37], [-7.97, 0.81, 29.34], [-6.66, -0.99, 28.44], [-9.37, 0.79, 27.22], [-0.21, 6.27, 26.47], [-7.92, 2.51, 26.52], [-6.59, 0.8, 25.42]], "relaxed_positions_A": [[-6.23, 3.6, 6.89], [-8.31, 2.41, 8.44], [-6.22, 1.2, 9.9], [-8.31, 2.4, 13.22], [-6.23, 1.2, 14.74], [-8.31, 0.0, 16.25], [-6.22, 1.31, 19.46], [-8.3, 0.07, 20.82], [-8.35, 2.48, 22.56], [-2.07, 3.6, 6.89], [-4.16, 2.41, 8.44], [-2.07, 1.2, 9.9], [-4.15, 2.4, 13.22], [-2.08, 1.2, 14.74], [-4.15, 0.0, 16.25], [-2.04, 1.31, 19.47], [-4.13, 0.07, 20.73], [-4.13, 2.46, 22.65], [-4.15, 0.0, 6.89], [-6.23, -1.18, 8.44], [-4.15, 4.8, 9.9], [-6.23, -1.2, 13.22], [-4.15, 4.8, 14.74], [-6.23, 3.6, 16.25], [-4.13, 4.78, 19.47], [-6.2, 3.65, 20.91], [-6.17, -1.08, 22.39], [-8.3, 0.0, 6.89], [-0.0, 2.41, 8.44], [-8.3, -2.4, 9.9], [0.0, 2.4, 13.22], [-8.31, -2.4, 14.74], [-10.39, -3.6, 16.25], [-8.28, -2.36, 19.47], [-10.35, -3.53, 20.83], [-10.29, -1.12, 22.55], [-10.38, -3.6, 6.89], [-2.08, 6.01, 8.44], [-10.38, 1.2, 9.9], [-2.08, 6.0, 13.22], [0.0, 4.8, 14.74], [-2.08, 3.6, 16.25], [-10.38, 1.24, 19.48], [-2.06, 3.65, 20.92], [-2.1, 6.11, 22.4], [-4.07, 2.58, 36.35], [-5.31, 0.77, 35.31], [-2.83, 0.78, 35.31], [-1.47, 6.17, 34.58], [-4.07, 0.78, 33.35], [-5.38, -1.02, 32.43], [-2.76, 6.18, 32.43], [-1.47, 0.78, 31.44], [-4.06, 2.58, 30.39], [-5.35, 0.78, 29.42], [-2.78, 0.77, 29.42], [-1.46, 6.18, 28.46], [-4.06, 0.77, 27.24], [-5.4, 2.57, 26.51], [-2.73, 2.58, 26.51], [-1.49, 0.78, 25.47], [-9.26, -1.02, 36.35], [-0.12, 0.77, 35.31], [-8.02, 4.38, 35.31], [-6.66, 2.58, 34.58], [-9.26, -2.82, 33.35], [-0.18, 6.17, 32.43], [-7.95, 2.58, 32.43], [-6.66, 4.38, 31.44], [-9.26, -1.02, 30.39], [-0.16, 0.79, 29.42], [-7.97, 4.37, 29.42], [-6.65, 2.58, 28.47], [-9.24, -2.82, 27.24], [-0.21, 2.56, 26.53], [-7.92, -1.01, 26.49], [-6.67, 4.36, 25.47], [-4.07, -1.02, 36.35], [-5.31, 4.37, 35.31], [-2.83, 4.38, 35.31], [-1.47, 2.58, 34.58], [-4.07, 4.38, 33.35], [-5.38, 2.58, 32.43], [-2.76, 2.58, 32.43], [-1.47, 4.38, 31.44], [-4.06, -1.02, 30.39], [-5.35, 4.38, 29.42], [-2.78, 4.38, 29.42], [-1.48, 2.58, 28.47], [-4.07, 4.37, 27.25], [-5.4, -1.03, 26.51], [-2.73, 6.17, 26.51], [-1.46, 4.36, 25.47], [-9.26, 2.58, 36.35], [-0.12, 4.37, 35.31], [-8.02, 0.78, 35.31], [-6.66, -1.02, 34.58], [-9.26, 0.78, 33.35], [-0.18, 2.58, 32.43], [-7.95, -1.02, 32.43], [-6.66, 0.78, 31.44], [-9.26, 2.58, 30.39], [-0.16, 4.37, 29.42], [-7.97, 0.78, 29.42], [-6.67, -1.02, 28.46], [-9.27, 0.77, 27.24], [-0.21, 6.18, 26.49], [-7.92, 2.57, 26.53], [-6.65, 0.78, 25.47]], "largest_force_eV_per_A": 0.024}, "notes_on_the_results": {"warnings": ["Alone, the slab of Cs₂O has states deep in its gap, as a face that isn't fully reconstructed does. Its bare levels, the dipole and the work may therefore be far from a real surface's, and so may the line-up where the crystals hardly bond.", "The Fermi level has reached r²SCAN's own valence band, whose carriers hold it back, so the barriers are less sure. The edges are read just behind the relaxed atoms."]}, "run_times": ["structure search with the learned potential PET-MAD and D3 (109 atoms): 95 s on 16 vCPUs (AMD EPYC).", "r²SCAN+rVV10 potentials and edges of a bulk crystal in our DFT code (3 atoms): 3 s on 16 vCPUs (AMD EPYC).", "HSE06 band edges of a bulk crystal in our DFT code (3 atoms): 13 s on 16 vCPUs (Intel Xeon).", "r²SCAN+rVV10 relaxation of a slab in our DFT code, 2 runs (64 to 109 atoms): 208 to 627 s each on 16 vCPUs (AMD EPYC, Intel Xeon).", "r²SCAN+rVV10 single point of a slab in our DFT code, 2 runs (64 to 109 atoms): 220 to 535 s each on 16 vCPUs (Intel Xeon).", "r²SCAN+rVV10 relaxation of a slab in our DFT code (45 atoms): 197 s on 16 vCPUs (Intel Xeon).", "r²SCAN+rVV10 single point of a slab in our DFT code (45 atoms): 383 s on 16 vCPUs (Intel Xeon)."]}